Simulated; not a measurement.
{"material": "P4mm PbTiO₃(100) on F-43m TiPtGe(110)", "family": "junctions of semiconductors and insulators", "design": {"substrate": "TiPtGe", "film": "PbTiO3", "fit": 1}, "method": "One abrupt interface between two stoichiometric slabs in vacuum, at 0 K, with the film strained to the substrate. Indices are on the axes of each space group's standard setting. Each crystal was relaxed beforehand in r²SCAN+rVV10 in VASP. The learned potential PET-MAD ranked its faces and endings, and with D3 chose the arrangement, and but for magnetic metals and some other magnets set the film's thinning and inner displacements and each slab's far face, which DFT holds as they are. r²SCAN+rVV10 in our DFT code (PAW, 480 eV, dipole correction) relaxed up to 6 Å on each side of the interface, and the same atoms of each slab alone, for up to three pairs of endings. The values are those of the pair with the highest work of separation less the cost of its two cuts, which is the potential's less what the bare slabs gain in DFT. Band edges are those of the unstrained bulk crystals in HSE06, plus any spin–orbit shift from r²SCAN in VASP, lined up by the atoms' potentials in each slab's middle, and followed to the interface along any field there.", "check_against_measurements": {"summary": "The valence offsets were compared with published measurements on 103 pairs, whatever face was measured, and the conduction offsets on 40, many of them derived from measured gaps. They were 0.91 and 0.93 eV off (root mean square). Half of the valence offsets were within 0.38 eV, but 19 missed by over 1 eV, and the worst by 3.9 eV. Sorted afterwards, those with a face that is said to be made neutral by a partly filled plane, or with a warning of a field, did no better than predicting no change, and those with a gap of over 6 eV were about 1.2 eV off. The work and the dipole are unchecked. About a fifth of the library was added after this comparison: most of its magnets, ordered alloys and semimetals, every crystal of over 24 atoms, and those with Pr, Nd or a noble gas.", "properties": {"valence offset": {"bar": "missed, with a mean error in a change of 0.92 eV, against a bar of 0.35 and 1.76 for predicting no change", "least_change_taken_as_resolved": "0.95 eV"}, "conduction offset": {"bar": "missed, with a mean error in a change of 0.70 eV, against a bar of 0.35 and 1.42 for predicting no change", "least_change_taken_as_resolved": "0.95 eV"}}}, "known_limit": "Our DFT code often warns that a k-mesh, which is shifted off Γ, lacks the crystal's symmetry. For 107 bulk crystals with that warning, the HSE06 gaps were within 0.1 eV of VASP's. Its effect on the slabs is untested.", "warnings": ["Nothing tests how far the two crystals would react in time, or whether this interface could be grown. Other faces, endings or oxygen contents can give very different values."], "caution": "Some of these results are doubtful; see the notes after them.", "substrate": {"formula": "TiPtGe", "space_group": "F-43m", "lattice_lengths_A": [5.937, 5.937, 5.937], "face": "(110)", "cells_in_the_ending": 1, "outer_planes_before_relaxing": "TiPtGe, TiPtGe at 2.1 Å", "on_the_relaxed_bare_face": "each element's outermost atom lies at a depth of 0.0 Å for Ge, 0.1 Å for Ti and 0.2 Å for Pt", "hse06_gap_eV": 1.5, "r2scan_rvv10_gap_without_spin_orbit_coupling_eV": 1.1, "spin_orbit_coupling_included": true, "bare_ionisation_energy_eV": 4.76, "bare_electron_affinity_eV": 3.26}, "film": {"formula": "PbTiO3", "space_group": "P4mm", "lattice_lengths_A": [3.895, 3.895, 4.133], "face": "(100)", "cells_in_the_ending": 1, "outer_planes_before_relaxing": "TiO₂, PbO at 1.9 Å", "on_the_relaxed_bare_face": "each element's outermost atom lies at a depth of 0.0 Å for O, 0.2 Å for Ti and 1.8 Å for Pb", "note": "The lattice lengths are the unstrained crystal's, and the bare levels the strained film's.", "hse06_gap_eV": 2.86, "r2scan_rvv10_gap_without_spin_orbit_coupling_eV": 2.0, "spin_orbit_coupling_included": true, "bare_ionisation_energy_eV": 6.06, "bare_electron_affinity_eV": 3.21}, "fit": "3 cells of PbTiO₃(100) on 2 of TiPtGe(110), with [001] along [1-10], in 49.8 Å² and 141 atoms; the film is strained by +1.6% and +1.6% in the plane and −1.0% along its normal", "values": {"valence_offset_eV": -2.29, "conduction_offset_eV": -0.93, "work_of_separation_J_per_m2": 1.7, "shortest_distance_across_A": 2.0, "interface_dipole_eV": -0.98, "alignment": "staggered (type II), with the lower conduction edge in PbTiO₃ and the higher valence edge in TiPtGe"}, "standard_errors": {}, "definitions": {"valence_offset_eV": "The film's valence edge less the substrate's.", "conduction_offset_eV": "The film's conduction edge less the substrate's.", "work_of_separation_J_per_m2": "The energy to part the interface into two relaxed slabs, with the film still strained.", "shortest_distance_across_A": "The shortest distance between an atom of the substrate and one of the film.", "interface_dipole_eV": "How far joining raises the film's levels against the substrate's, from where a common vacuum level puts them."}, "search": ["the learned potential PET-MAD, with D3's dispersion, relaxed 32 placings of 2 pairs of endings, and has a work of separation of 1.86 J/m² for this one", "TiPtGe ends, before relaxing and in one cell of its face, in TiPtGe, TiPtGe at 2.1 Å", "PbTiO₃ ends, before relaxing and in one cell of its face, in TiO₂, PbO at 1.9 Å"], "other_endings": ["in the same DFT with PbTiO₃ ending in PbO, TiO₂ at 1.9 Å, which ranks 0.16 J/m² behind: valence offset −2.08 eV, conduction offset −0.73 eV, dipole −1.65 eV and work of separation 1.54 J/m², with a bare ionisation energy of 5.19 eV for PbTiO₃ and O–Ti nearest across (its joined cell's furthest atom, of O, moved 0.63 Å; less sure, for next to no gap in the joined cell and states deep in a bare slab's gap)"], "bonding": "shortest distance across 2.00 Å (O–Ti, the film's atom first); contacts within 1.17 times their covalent radii and 0.7 Å of both atoms' shortest: O–Ti 6.0 per nm² at 2.00–2.07 Å, O–Pt 2.0 per nm² at 2.32 Å, Ti–Pt 4.0 per nm² at 2.60–2.66 Å, Ti–Ge 4.0 per nm² at 3.09–3.19 Å", "structure": {"cell_A": [[4.198, 0.0, 0.0], [0.0, 11.874, 0.0], [0.0, 0.0, 53.76]], "symbols": "Ti Pt Ge Ti Pt Ge Ti Pt Ge Ti Pt Ge Ti Pt Ge Ti Pt Ge Ti Pt Ge Ti Pt Ge Ti Pt Ge Ti Pt Ge Ti Pt Ge Ti Pt Ge Ti Pt Ge Ti Pt Ge Ti Pt Ge Ti Pt Ge Ti Pt Ge Ti Pt Ge Ti Pt Ge Ti Pt Ge Ti Pt Ge Ti Pt Ge Pb O Ti O O Pb O Ti O O Pb O Ti O O Pb O Ti O O Pb O Ti O O Pb O Ti O O Pb O Ti O O Pb O Ti O O Pb O Ti O O Pb O Ti O O Pb O Ti O O Pb O Ti O O Pb O Ti O O Pb O Ti O O Pb O Ti O O", "substrate_atoms": 66, "positions_from_the_learned_potential_A": [[0.0, 11.85, 6.67], [2.1, 4.44, 6.75], [0.0, 2.99, 6.58], [2.1, 2.96, 8.7], [4.2, 1.47, 8.74], [2.1, 0.02, 8.74], [0.0, 0.0, 10.82], [2.1, 4.46, 10.81], [0.0, 2.97, 10.82], [2.1, 2.97, 12.9], [0.0, 1.48, 12.9], [2.1, 0.0, 12.9], [0.0, 0.0, 15.0], [2.1, 4.45, 15.0], [0.0, 2.97, 15.0], [2.1, 2.97, 17.1], [0.0, 1.48, 17.1], [2.1, 0.0, 17.1], [0.0, 0.0, 19.2], [2.1, 4.45, 19.2], [0.0, 2.97, 19.2], [2.1, 2.97, 21.3], [0.0, 1.48, 21.3], [2.1, 0.0, 21.3], [4.2, 0.03, 23.45], [2.1, 4.42, 23.37], [0.0, 2.93, 23.41], [2.11, 2.92, 25.43], [0.0, 1.44, 25.63], [2.1, 11.85, 25.57], [4.16, 0.02, 27.89], [2.16, 4.62, 27.4], [0.05, 3.33, 27.24], [0.0, 5.91, 6.67], [2.1, 10.37, 6.75], [0.0, 8.92, 6.58], [2.1, 8.89, 8.7], [4.2, 7.41, 8.74], [2.1, 5.96, 8.74], [0.0, 5.94, 10.82], [2.1, 10.4, 10.81], [0.0, 8.91, 10.82], [2.1, 8.91, 12.9], [0.0, 7.42, 12.9], [2.1, 5.94, 12.9], [0.0, 5.94, 15.0], [2.1, 10.39, 15.0], [0.0, 8.91, 15.0], [2.1, 8.91, 17.1], [0.0, 7.42, 17.1], [2.1, 5.94, 17.1], [0.0, 5.94, 19.2], [2.1, 10.39, 19.2], [0.0, 8.91, 19.2], [2.1, 8.91, 21.3], [0.0, 7.42, 21.3], [2.1, 5.94, 21.3], [0.0, 5.91, 23.36], [2.09, 10.43, 23.41], [4.19, 8.95, 23.35], [2.08, 8.92, 25.47], [4.19, 7.43, 25.4], [2.1, 6.01, 25.38], [0.03, 6.08, 27.81], [2.05, 10.24, 27.54], [4.18, 8.79, 27.53], [3.77, 11.22, 47.16], [2.41, 9.28, 47.18], [2.01, 9.27, 45.35], [0.24, 9.3, 45.34], [2.38, 11.26, 45.32], [3.93, 11.19, 43.34], [2.39, 9.3, 43.37], [2.02, 9.2, 41.46], [0.25, 9.33, 41.46], [2.35, 11.27, 41.46], [3.95, 11.15, 39.53], [2.38, 9.31, 39.53], [2.02, 9.2, 37.6], [0.25, 9.33, 37.6], [2.35, 11.27, 37.6], [3.95, 11.15, 35.67], [2.38, 9.31, 35.67], [2.03, 9.26, 33.76], [0.25, 9.33, 33.69], [2.35, 11.26, 33.78], [4.07, 11.07, 31.8], [2.37, 9.45, 31.81], [2.0, 9.02, 29.93], [0.24, 9.24, 30.21], [2.76, 11.66, 29.3], [3.77, 7.26, 47.16], [2.41, 5.32, 47.18], [2.01, 5.31, 45.35], [0.24, 5.34, 45.34], [2.38, 7.3, 45.32], [3.93, 7.23, 43.34], [2.39, 5.34, 43.37], [2.02, 5.24, 41.46], [0.25, 5.37, 41.46], [2.35, 7.31, 41.46], [3.95, 7.2, 39.53], [2.38, 5.35, 39.53], [2.02, 5.24, 37.6], [0.25, 5.37, 37.6], [2.35, 7.31, 37.6], [3.95, 7.2, 35.67], [2.38, 5.35, 35.67], [2.03, 5.32, 33.77], [0.25, 5.29, 33.74], [2.32, 7.32, 33.73], [4.01, 7.26, 31.79], [2.41, 5.31, 31.86], [2.01, 5.25, 29.93], [0.19, 5.55, 29.74], [2.28, 7.24, 29.99], [3.77, 3.3, 47.16], [2.41, 1.36, 47.18], [2.01, 1.35, 45.35], [0.24, 1.39, 45.34], [2.38, 3.34, 45.32], [3.93, 3.28, 43.34], [2.39, 1.38, 43.37], [2.02, 1.29, 41.46], [0.25, 1.41, 41.46], [2.35, 3.36, 41.46], [3.95, 3.24, 39.53], [2.38, 1.39, 39.53], [2.02, 1.29, 37.6], [0.25, 1.41, 37.6], [2.35, 3.36, 37.6], [3.95, 3.24, 35.67], [2.38, 1.39, 35.67], [2.02, 1.29, 33.77], [0.26, 1.37, 33.74], [2.37, 3.31, 33.7], [3.98, 3.39, 31.98], [2.31, 1.21, 31.75], [2.17, 1.5, 29.95], [0.45, 1.36, 29.33], [2.38, 3.34, 30.1]], "relaxed_positions_A": [[0.0, 11.85, 6.67], [2.1, 4.44, 6.75], [0.0, 2.99, 6.58], [2.1, 2.96, 8.7], [4.2, 1.47, 8.74], [2.1, 0.02, 8.74], [0.0, 0.0, 10.82], [2.1, 4.46, 10.81], [0.0, 2.97, 10.82], [2.1, 2.97, 12.9], [0.0, 1.48, 12.9], [2.1, 0.0, 12.9], [0.0, 0.0, 15.0], [2.1, 4.45, 15.0], [0.0, 2.97, 15.0], [2.1, 2.97, 17.1], [0.0, 1.48, 17.1], [2.1, 0.0, 17.1], [0.0, 0.0, 19.2], [2.1, 4.45, 19.2], [0.0, 2.97, 19.2], [2.1, 2.97, 21.3], [0.0, 1.48, 21.3], [2.1, 0.0, 21.3], [4.19, 0.01, 23.43], [2.1, 4.42, 23.38], [-0.0, 2.94, 23.41], [2.1, 2.89, 25.45], [-0.01, 1.43, 25.61], [2.1, 11.85, 25.55], [4.19, 0.02, 27.86], [2.14, 4.61, 27.4], [0.04, 3.34, 27.25], [0.0, 5.91, 6.67], [2.1, 10.37, 6.75], [0.0, 8.92, 6.58], [2.1, 8.89, 8.7], [4.2, 7.41, 8.74], [2.1, 5.96, 8.74], [0.0, 5.94, 10.82], [2.1, 10.4, 10.81], [0.0, 8.91, 10.82], [2.1, 8.91, 12.9], [0.0, 7.42, 12.9], [2.1, 5.94, 12.9], [0.0, 5.94, 15.0], [2.1, 10.39, 15.0], [0.0, 8.91, 15.0], [2.1, 8.91, 17.1], [0.0, 7.42, 17.1], [2.1, 5.94, 17.1], [0.0, 5.94, 19.2], [2.1, 10.39, 19.2], [0.0, 8.91, 19.2], [2.1, 8.91, 21.3], [0.0, 7.42, 21.3], [2.1, 5.94, 21.3], [-0.0, 5.92, 23.38], [2.09, 10.42, 23.4], [4.19, 8.93, 23.37], [2.08, 8.93, 25.5], [4.18, 7.46, 25.42], [2.09, 6.03, 25.4], [0.01, 6.12, 27.77], [2.06, 10.3, 27.57], [4.19, 8.8, 27.59], [3.8, 11.23, 47.16], [2.45, 9.3, 47.19], [2.04, 9.28, 45.36], [0.27, 9.32, 45.35], [2.41, 11.28, 45.32], [3.96, 11.21, 43.35], [2.42, 9.32, 43.37], [2.05, 9.22, 41.46], [0.29, 9.34, 41.47], [2.38, 11.29, 41.46], [3.98, 11.17, 39.53], [2.41, 9.33, 39.54], [2.05, 9.22, 37.6], [0.29, 9.34, 37.61], [2.38, 11.29, 37.61], [3.98, 11.17, 35.67], [2.41, 9.33, 35.68], [2.06, 9.27, 33.74], [0.27, 9.35, 33.7], [2.38, 11.28, 33.82], [4.1, 11.08, 31.81], [2.37, 9.48, 31.82], [2.02, 9.03, 29.91], [0.25, 9.29, 30.25], [2.78, 11.69, 29.27], [3.8, 7.28, 47.16], [2.45, 5.34, 47.19], [2.04, 5.33, 45.36], [0.27, 5.36, 45.35], [2.41, 7.32, 45.32], [3.96, 7.25, 43.35], [2.42, 5.36, 43.37], [2.05, 5.26, 41.46], [0.29, 5.39, 41.47], [2.38, 7.33, 41.46], [3.98, 7.21, 39.53], [2.41, 5.37, 39.54], [2.05, 5.26, 37.6], [0.29, 5.39, 37.61], [2.38, 7.33, 37.61], [3.98, 7.21, 35.67], [2.41, 5.37, 35.68], [2.06, 5.34, 33.76], [0.28, 5.3, 33.76], [2.35, 7.34, 33.75], [4.06, 7.26, 31.75], [2.45, 5.33, 31.89], [2.02, 5.27, 29.91], [0.21, 5.58, 29.76], [2.29, 7.25, 30.04], [3.8, 3.32, 47.16], [2.45, 1.38, 47.19], [2.04, 1.37, 45.36], [0.27, 1.4, 45.35], [2.41, 3.36, 45.32], [3.96, 3.29, 43.35], [2.42, 1.4, 43.37], [2.05, 1.3, 41.46], [0.29, 1.43, 41.47], [2.38, 3.37, 41.46], [3.98, 3.26, 39.53], [2.41, 1.41, 39.54], [2.05, 1.3, 37.6], [0.29, 1.43, 37.61], [2.38, 3.37, 37.61], [3.98, 3.26, 35.67], [2.41, 1.41, 35.68], [2.05, 1.3, 33.76], [0.29, 1.38, 33.75], [2.4, 3.32, 33.71], [4.0, 3.42, 31.95], [2.31, 1.21, 31.74], [2.18, 1.52, 29.94], [0.49, 1.37, 29.29], [2.37, 3.36, 30.15]], "largest_force_eV_per_A": 0.074}, "notes_on_the_results": {"warnings": ["Alone, the slab of TiPtGe has states deep in its gap, as a face that isn't fully reconstructed does. Its bare levels, the dipole and the work may therefore be far from a real surface's, and so may the line-up where the crystals hardly bond.", "The crystals have begun to react or mix, and the values include that. These atoms have lost at least half of their shortest bonds to their own crystal, and are bonded to the other: 1 O of PbTiO₃ (from Ti to Ti)."]}, "run_times": ["structure search with the learned potential PET-MAD and D3 (141 atoms): 332 s on 16 vCPUs (AMD EPYC).", "r²SCAN+rVV10 potentials and edges of a bulk crystal in our DFT code, 2 runs (3 to 5 atoms): 4 to 5 s each on 16 vCPUs (AMD EPYC).", "HSE06 band edges of a bulk crystal in our DFT code, 2 runs (3 to 5 atoms): 8 to 10 s each on 16 vCPUs (AMD EPYC).", "r²SCAN+rVV10 relaxation of a slab in our DFT code, 5 runs (66 to 141 atoms): 50 to 721 s each on 16 vCPUs (AMD EPYC).", "r²SCAN+rVV10 single point of a slab in our DFT code, 5 runs (66 to 141 atoms): 45 to 342 s each on 16 vCPUs (AMD EPYC, Intel Xeon)."]}